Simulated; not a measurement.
{"formula": "Na2MnGe2S6", "space_group": "Cc", "property": "magnetic ground state among collinear orders", "method": {"name": "r²SCAN", "program": "dft", "known_error": "On insulators without a U in our tests, it told rightly whether a magnet has a net moment or is an antiferromagnet in 124 of 135, missed measured ordered moments by 0.4 μB on average, and gave an order to 9 of 22 that really have none. Its competing phases and elements may have used any of our builds. Put on one zero, their energies agreed within 0.13 meV per atom in nine of ten, but about one magnetic run in fifty ended in another state."}, "notes": ["The moments are spins alone, and a site's is that within a sphere whose radius is about 0.4 of its atom's shortest bond."], "caution": "Some of these results are doubtful; see the notes after them.", "structure": {"cell": {"a": 7.301, "b": 12.51, "c": 11.58, "beta": 99.36}, "sites": [["Na", "4a", 0, 0.0064, 0], ["Na", "4a", 0.1147, 0.3005, 0.6343], ["Mn", "4a", 0.1729, 0.2476, 0.2906], ["Ge", "4a", 0.0462, 0.3594, 0.0129], ["Ge", "4a", 0.3691, 0.0229, 0.764], ["S", "4a", 0.1089, 0.059, 0.2761], ["S", "4a", 0.1269, 0.4319, 0.8497], ["S", "4a", 0.3033, 0.3364, 0.1356], ["S", "4a", 0.3675, 0.2813, 0.4766], ["S", "4a", 0.3684, 0.1898, 0.8134], ["S", "4a", 0.3942, 0.0022, 0.0733]], "relaxed_in": "r²SCAN", "starting_structure": "a guess, made by putting other elements into another crystal's structure, and relaxing or resizing it with learned potentials"}, "values": {"magnetic_order": "antiferromagnetic", "kind_of_order_is_decided_in_this_method": true, "net_moment_μB_per_formula_unit": 0.0, "site_moments_μB": {"Mn": [4.18, -4.18]}, "list_of_orders": [{"order": "the ground state's order (spins opposed in all of the Mn–Mn pairs at 6.32 Å and all at 7.24 Å)", "energy_meV_per_magnetic_atom": -8.9}, {"order": "spins opposed in half of the Mn–Mn pairs at 6.32 Å and all at 7.24 Å", "energy_meV_per_magnetic_atom": -7.6}, {"order": "spins opposed in none of the Mn–Mn pairs at 6.32 Å and all at 7.24 Å", "energy_meV_per_magnetic_atom": -6.3}, {"order": "spins opposed in all of the Mn–Mn pairs at 6.32 Å and half at 7.24 Å", "energy_meV_per_magnetic_atom": -5.9}, {"order": "parallel spins", "energy_meV_per_magnetic_atom": 0}]}, "ground_state": {"method": "r²SCAN", "program": "dft", "energy_above_hull_meV_per_atom": 1}, "notes_on_the_results": {"notes": ["By their coarse meshes of k-points, the list's energies can be several meV off.", "Spins are opposed in all of the Mn–Mn pairs at 6.32 Å and in all at 7.24 Å. The spins form alternating (011) layers, 4.2 Å apart. With its spins parallel, the net moment is 5.00 μB per formula unit, which counts the spin outside the spheres too.", "This is the lowest state found from eight collinear starts. The list's distances and energies, per Mn, are from rougher runs with fewer k-points, on the structure relaxed from parallel spins. With the full k-points, and relaxed only where that promised a gain, this state lies 8.8 meV per Mn below parallel spins. Relaxing this order promised next to no gain, so its structure is the one to which the parallel start relaxed. The list leaves out further states, from −3.3 up.", "Without a U, the gap in r²SCAN of a compound with moments on an open d shell can be several times too narrow."]}}